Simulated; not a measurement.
{"material": "Cmcm KCuO₂(010) on P6₃22 BaAl₂O₄(0001)", "family": "junctions of semiconductors and insulators", "design": {"substrate": "BaAl2O4", "film": "KCuO2", "fit": 1}, "method": "One abrupt interface between two stoichiometric slabs in vacuum, at 0 K, with the film strained to the substrate. Indices are on the axes of each space group's standard setting. Each crystal was relaxed beforehand in r²SCAN+rVV10 in VASP. The learned potential PET-MAD ranked its faces and endings, and with D3 chose the arrangement, and but for magnetic metals and some other magnets set the film's thinning and inner displacements and each slab's far face, which DFT holds as they are. r²SCAN+rVV10 in our DFT code (PAW, 480 eV, dipole correction) relaxed up to 6 Å on each side of the interface, and the same atoms of each slab alone, for up to three pairs of endings. The values are those of the pair with the highest work of separation less the cost of its two cuts, which is the potential's less what the bare slabs gain in DFT. Band edges are those of the unstrained bulk crystals in HSE06, plus any spin–orbit shift from r²SCAN in VASP, lined up by the atoms' potentials in each slab's middle, and followed to the interface along any field there.", "check_against_measurements": {"summary": "The valence offsets were compared with published measurements on 103 pairs, whatever face was measured, and the conduction offsets on 40, many of them derived from measured gaps. They were 0.91 and 0.93 eV off (root mean square). Half of the valence offsets were within 0.38 eV, but 19 missed by over 1 eV, and the worst by 3.9 eV. Sorted afterwards, those with a face that is said to be made neutral by a partly filled plane, or with a warning of a field, did no better than predicting no change, and those with a gap of over 6 eV were about 1.2 eV off. The work and the dipole are unchecked. About a fifth of the library was added after this comparison: most of its magnets, ordered alloys and semimetals, every crystal of over 24 atoms, and those with Pr, Nd or a noble gas.", "properties": {"valence offset": {"bar": "missed, with a mean error in a change of 0.92 eV, against a bar of 0.35 and 1.76 for predicting no change", "least_change_taken_as_resolved": "0.95 eV"}, "conduction offset": {"bar": "missed, with a mean error in a change of 0.70 eV, against a bar of 0.35 and 1.42 for predicting no change", "least_change_taken_as_resolved": "0.95 eV"}}}, "known_limit": "Our DFT code often warns that a k-mesh, which is shifted off Γ, lacks the crystal's symmetry. For 107 bulk crystals with that warning, the HSE06 gaps were within 0.1 eV of VASP's. Its effect on the slabs is untested.", "warnings": ["Nothing tests how far the two crystals would react in time, or whether this interface could be grown. Other faces, endings or oxygen contents can give very different values."], "caution": "Some of these results are doubtful; see the notes after them.", "substrate": {"formula": "BaAl2O4", "space_group": "P6_322", "lattice_lengths_A": [5.183, 5.183, 8.867], "face": "(0001)", "cells_in_the_ending": 1, "outer_planes_before_relaxing": "Al, O₃ at 0.5 Å, Al at 1.0 Å, BaO at 2.7 Å", "on_the_relaxed_bare_face": "each element's outermost atom lies at a depth of 0.0 Å for Al, 0.2 Å for O and 2.4 Å for Ba", "hse06_gap_eV": 5.63, "r2scan_rvv10_gap_without_spin_orbit_coupling_eV": 4.43, "spin_orbit_coupling_included": true, "bare_ionisation_energy_eV": 7.17, "bare_electron_affinity_eV": 1.54}, "film": {"formula": "KCuO2", "space_group": "Cmcm", "lattice_lengths_A": [4.301, 11.591, 5.406], "face": "(010)", "cells_in_the_ending": 1, "outer_planes_before_relaxing": "K, O₂ at 1.1 Å, Cu₂ at 2.3 Å", "on_the_relaxed_bare_face": "each element's outermost atom lies at a depth of 0.0 Å for K, 0.9 Å for O and 2.1 Å for Cu", "note": "The lattice lengths are the unstrained crystal's, and the bare levels the strained film's.", "hse06_gap_eV": 2.94, "r2scan_rvv10_gap_without_spin_orbit_coupling_eV": 1.23, "spin_orbit_coupling_included": true, "bare_ionisation_energy_eV": 4.5, "bare_electron_affinity_eV": 1.55}, "fit": "2 cells of KCuO₂(010) on 2 of BaAl₂O₄(0001), with [001] along [11-20], in 46.5 Å² and 134 atoms; the film is strained by +4.4% and −4.1% in the plane and +0.2% along its normal", "values": {"valence_offset_eV": -0.93, "conduction_offset_eV": -3.62, "work_of_separation_J_per_m2": 1.58, "shortest_distance_across_A": 1.89, "interface_dipole_eV": -3.61, "alignment": "staggered (type II), with the lower conduction edge in KCuO₂ and the higher valence edge in BaAl₂O₄"}, "standard_errors": {}, "definitions": {"valence_offset_eV": "The film's valence edge less the substrate's.", "conduction_offset_eV": "The film's conduction edge less the substrate's.", "work_of_separation_J_per_m2": "The energy to part the interface into two relaxed slabs, with the film still strained.", "shortest_distance_across_A": "The shortest distance between an atom of the substrate and one of the film.", "interface_dipole_eV": "How far joining raises the film's levels against the substrate's, from where a common vacuum level puts them."}, "search": ["the learned potential PET-MAD, with D3's dispersion, relaxed 32 placings of 2 pairs of endings, and has a work of separation of 1.68 J/m² for this one", "BaAl₂O₄ ends, before relaxing and in one cell of its face, in Al, O₃ at 0.5 Å, Al at 1.0 Å, BaO at 2.7 Å", "KCuO₂ ends, before relaxing and in one cell of its face, in K, O₂ at 1.1 Å, Cu₂ at 2.3 Å"], "other_endings": ["in the same DFT with BaAl₂O₄ ending in BaO, Al at 1.7 Å, O₃ at 2.2 Å, Al at 2.7 Å, which ranks 0.97 J/m² behind: valence offset −0.07 eV, conduction offset −2.77 eV, dipole −1.71 eV and work of separation 0.61 J/m², with a bare ionisation energy of 6.13 eV for BaAl₂O₄ and K–O nearest across (its joined cell's furthest atom, of K, moved 0.58 Å; less sure, for a rearranged bare slab)"], "bonding": "shortest distance across 1.89 Å (O–Al, the film's atom first); contacts within 1.17 times their covalent radii and 0.7 Å of both atoms' shortest: O–Al 4.3 per nm² at 1.89 Å, K–O 12.9 per nm² at 2.53–2.59 Å", "structure": {"cell_A": [[5.183, 0.0, 0.0], [0.0, 8.978, 0.0], [0.0, 0.0, 57.6]], "symbols": "Ba O Al O O O Al Ba O Al O O O Al Ba O Al O O O Al Ba O Al O O O Al Ba O Al O O O Al Ba O Al O O O Al Ba O Al O O O Al Ba O Al O O O Al Ba O Al O O O Al Ba O Al O O O Al K O O Cu Cu O O K K O O Cu Cu O O K K O O Cu Cu O O K K O O Cu Cu O O K K O O Cu Cu O O K K O O Cu Cu O O K K O O Cu Cu O O K K O O Cu Cu O O K", "substrate_atoms": 70, "positions_from_the_learned_potential_A": [[5.18, 8.98, 7.49], [2.6, 1.5, 7.23], [2.59, 1.5, 8.96], [3.5, 2.91, 9.54], [0.91, 1.58, 9.54], [0.77, 4.5, 9.55], [5.18, 2.99, 10.02], [5.18, 0.0, 11.76], [0.0, 2.99, 11.76], [-0.0, 2.99, 13.5], [4.41, 4.49, 13.98], [4.27, 1.58, 13.98], [1.68, 2.91, 13.98], [2.59, 1.5, 14.46], [0.0, 0.0, 16.2], [2.59, 1.5, 16.2], [2.59, 1.5, 17.94], [3.5, 2.91, 18.41], [0.91, 1.58, 18.41], [0.77, 4.49, 18.41], [-0.0, 2.99, 18.89], [0.0, 0.0, 20.63], [-0.0, 2.99, 20.63], [-0.0, 2.99, 22.37], [4.41, 4.49, 22.85], [4.27, 1.58, 22.85], [1.68, 2.91, 22.85], [2.59, 1.49, 23.35], [5.16, 0.07, 25.1], [2.64, 1.43, 25.08], [2.57, 1.61, 26.83], [3.51, 3.05, 27.14], [0.86, 1.8, 27.11], [0.67, 4.64, 27.48], [5.12, 3.1, 27.77], [2.59, 4.49, 7.49], [0.01, 5.98, 7.23], [5.18, 5.99, 8.96], [0.9, 7.4, 9.54], [3.51, 6.07, 9.54], [3.36, 0.01, 9.55], [2.59, 7.48, 10.02], [2.59, 4.49, 11.76], [2.59, 7.48, 11.76], [2.59, 7.48, 13.5], [1.82, 0.0, 13.98], [1.68, 6.07, 13.98], [4.27, 7.4, 13.98], [-0.0, 5.99, 14.46], [2.59, 4.49, 16.2], [-0.0, 5.99, 16.2], [-0.0, 5.99, 17.94], [0.91, 7.4, 18.41], [3.5, 6.07, 18.41], [3.36, 0.0, 18.41], [2.59, 7.48, 18.89], [2.59, 4.49, 20.63], [2.59, 7.48, 20.63], [2.59, 7.48, 22.37], [1.82, 0.0, 22.85], [1.68, 6.07, 22.85], [4.27, 7.4, 22.85], [0.0, 5.98, 23.35], [2.56, 4.56, 25.1], [0.05, 5.91, 25.08], [5.16, 6.1, 26.83], [0.91, 7.54, 27.15], [3.45, 6.28, 27.11], [3.25, 0.14, 27.47], [2.53, 7.59, 27.77], [1.03, 7.14, 50.37], [2.31, 4.89, 49.55], [4.94, 4.89, 49.54], [3.62, 0.41, 48.32], [1.03, 4.9, 48.27], [2.35, 4.9, 47.05], [4.9, 4.91, 47.05], [3.63, 7.15, 46.04], [1.03, 4.9, 44.78], [2.31, 7.13, 43.76], [4.94, 7.15, 43.76], [3.62, 7.15, 42.53], [1.03, 7.15, 42.48], [2.35, 7.16, 41.25], [4.9, 7.14, 41.25], [3.62, 4.91, 40.24], [1.03, 7.15, 38.97], [2.31, 4.89, 37.95], [4.94, 4.91, 37.95], [3.62, 0.42, 36.73], [1.03, 4.9, 36.68], [2.35, 4.92, 35.45], [4.9, 4.9, 35.45], [3.62, 7.15, 34.43], [1.08, 4.89, 33.19], [2.3, 7.3, 32.15], [4.93, 6.99, 32.15], [3.61, 7.1, 30.92], [1.02, 7.05, 30.89], [2.33, 7.32, 29.62], [4.88, 6.69, 29.74], [0.1, 0.23, 28.99], [1.03, 2.65, 50.37], [2.31, 0.4, 49.55], [4.94, 0.4, 49.54], [3.62, 4.9, 48.32], [1.03, 0.41, 48.27], [2.35, 0.41, 47.05], [4.9, 0.42, 47.05], [3.63, 2.66, 46.04], [1.03, 0.41, 44.78], [2.31, 2.64, 43.76], [4.94, 2.66, 43.76], [3.62, 2.66, 42.53], [1.03, 2.66, 42.48], [2.35, 2.67, 41.25], [4.9, 2.65, 41.25], [3.62, 0.42, 40.24], [1.03, 2.66, 38.97], [2.31, 0.4, 37.95], [4.94, 0.42, 37.95], [3.62, 4.91, 36.73], [1.03, 0.42, 36.68], [2.35, 0.43, 35.45], [4.9, 0.41, 35.45], [3.62, 2.66, 34.43], [0.98, 0.4, 33.19], [2.32, 2.5, 32.14], [4.92, 2.83, 32.14], [3.62, 2.54, 30.91], [1.03, 2.62, 30.9], [2.32, 2.19, 29.74], [4.92, 2.82, 29.62], [2.71, 4.72, 29.01]], "relaxed_positions_A": [[5.18, 8.98, 7.49], [2.6, 1.5, 7.23], [2.59, 1.5, 8.96], [3.5, 2.91, 9.54], [0.91, 1.58, 9.54], [0.77, 4.5, 9.55], [5.18, 2.99, 10.02], [5.18, 0.0, 11.76], [0.0, 2.99, 11.76], [0.0, 2.99, 13.5], [4.41, 4.49, 13.98], [4.27, 1.58, 13.98], [1.68, 2.91, 13.98], [2.59, 1.5, 14.46], [0.0, 0.0, 16.2], [2.59, 1.5, 16.2], [2.59, 1.5, 17.94], [3.5, 2.91, 18.41], [0.91, 1.58, 18.41], [0.77, 4.49, 18.41], [0.0, 2.99, 18.89], [0.0, 0.0, 20.63], [0.0, 2.99, 20.63], [0.0, 2.99, 22.37], [4.41, 4.49, 22.85], [4.27, 1.58, 22.85], [1.68, 2.91, 22.85], [2.59, 1.49, 23.34], [5.17, 0.07, 25.04], [2.64, 1.42, 25.08], [2.56, 1.62, 26.82], [3.5, 3.06, 27.14], [0.85, 1.82, 27.1], [0.63, 4.67, 27.53], [5.11, 3.11, 27.76], [2.59, 4.49, 7.49], [0.01, 5.98, 7.23], [5.18, 5.99, 8.96], [0.9, 7.4, 9.54], [3.51, 6.07, 9.54], [3.36, 0.01, 9.55], [2.59, 7.48, 10.02], [2.59, 4.49, 11.76], [2.59, 7.48, 11.76], [2.59, 7.48, 13.5], [1.82, 0.0, 13.98], [1.68, 6.07, 13.98], [4.27, 7.4, 13.98], [0.0, 5.99, 14.46], [2.59, 4.49, 16.2], [0.0, 5.99, 16.2], [0.0, 5.99, 17.94], [0.91, 7.4, 18.41], [3.5, 6.07, 18.41], [3.36, 0.0, 18.41], [2.59, 7.48, 18.89], [2.59, 4.49, 20.63], [2.59, 7.48, 20.63], [2.59, 7.48, 22.37], [1.82, 0.0, 22.85], [1.68, 6.07, 22.85], [4.27, 7.4, 22.85], [0.0, 5.98, 23.34], [2.58, 4.56, 25.04], [0.05, 5.9, 25.08], [5.15, 6.11, 26.82], [0.9, 7.55, 27.15], [3.44, 6.31, 27.1], [3.23, 0.17, 27.52], [2.52, 7.6, 27.76], [1.0, 7.12, 50.37], [2.28, 4.86, 49.55], [4.91, 4.87, 49.54], [3.6, 0.39, 48.32], [1.01, 4.87, 48.27], [2.32, 4.87, 47.05], [4.87, 4.88, 47.05], [3.6, 7.12, 46.04], [1.0, 4.88, 44.77], [2.28, 7.11, 43.76], [4.91, 7.13, 43.76], [3.6, 7.13, 42.53], [1.01, 7.13, 42.48], [2.32, 7.14, 41.25], [4.87, 7.12, 41.25], [3.6, 4.88, 40.24], [1.0, 7.12, 38.97], [2.28, 4.86, 37.95], [4.91, 4.89, 37.95], [3.6, 0.4, 36.72], [1.01, 4.88, 36.68], [2.32, 4.9, 35.45], [4.87, 4.88, 35.45], [3.6, 7.13, 34.43], [1.06, 4.87, 33.17], [2.28, 7.3, 32.14], [4.91, 6.96, 32.14], [3.59, 7.1, 30.92], [1.0, 7.04, 30.88], [2.31, 7.33, 29.62], [4.86, 6.71, 29.73], [0.12, 0.24, 28.97], [1.0, 2.63, 50.37], [2.28, 0.37, 49.55], [4.91, 0.38, 49.54], [3.6, 4.88, 48.32], [1.01, 0.39, 48.27], [2.32, 0.38, 47.05], [4.87, 0.39, 47.05], [3.6, 2.63, 46.04], [1.0, 0.39, 44.77], [2.28, 2.62, 43.76], [4.91, 2.64, 43.76], [3.6, 2.64, 42.53], [1.01, 2.64, 42.48], [2.32, 2.65, 41.25], [4.87, 2.63, 41.25], [3.6, 0.4, 40.24], [1.0, 2.64, 38.97], [2.28, 0.37, 37.95], [4.91, 0.4, 37.95], [3.6, 4.88, 36.72], [1.01, 0.39, 36.68], [2.32, 0.41, 35.45], [4.87, 0.39, 35.45], [3.6, 2.64, 34.43], [0.95, 0.38, 33.17], [2.29, 2.47, 32.14], [4.89, 2.82, 32.14], [3.59, 2.54, 30.91], [1.0, 2.61, 30.89], [2.29, 2.21, 29.74], [4.89, 2.83, 29.62], [2.73, 4.72, 28.98]], "largest_force_eV_per_A": 0.029}, "notes_on_the_results": {"warnings": ["The joined cell has rearranged, moving an atom of K in KCuO₂ by 1.7 Å, and another search could end elsewhere.", "Alone, the slab of KCuO₂ has rearranged, moving an atom of K by 2.6 Å. Its bare levels are that slab's, and the work is measured against it."]}, "run_times": ["structure search with the learned potential PET-MAD and D3 (134 atoms): 269 s on 16 vCPUs (AMD EPYC).", "r²SCAN+rVV10 potentials and edges of a bulk crystal in our DFT code, 2 runs (8 to 14 atoms): 5 to 6 s each on 16 vCPUs (AMD EPYC).", "HSE06 band edges of a bulk crystal in our DFT code, 2 runs (8 to 14 atoms): 11 to 12 s each on 16 vCPUs (AMD EPYC).", "r²SCAN+rVV10 relaxation of a slab in our DFT code, 5 runs (64 to 134 atoms): 63 to 596 s each on 16 vCPUs (AMD EPYC, Intel Xeon).", "r²SCAN+rVV10 single point of a slab in our DFT code, 5 runs (64 to 134 atoms): 55 to 739 s each on 16 vCPUs (Intel Xeon)."]}